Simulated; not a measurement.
{"material": "amorphous Si₆₅Ta₁₃Y₁₂Al₁₀ oxide", "family": "silicate, aluminate and oxynitride glasses", "design": {"Al": 10, "Mg": 0, "Sr": 0, "La": 0, "Y": 12, "Sc": 0, "Ta": 13, "Ti": 0, "nitrogen": 0}, "nominal_atomic_percent": {"Si": 22.0, "Ta": 4.4, "Y": 4.06, "Al": 3.38, "O": 66.16}, "method": "One small cell of this glass, which a learned potential quenched from the melt. r²SCAN in the DFT code relaxed the atoms without spin, in a cell whose volume the potential had set, and HSE06 was run on the result. A gap lies between a cell's highest filled and lowest empty levels at Γ, so tail and defect states count. The formation energy is from the elements' crystals and O₂ and N₂ molecules, with no correction. The quench is many orders of magnitude faster than any real melt's, and the glass has no hydrogen or pores, so a deposited film may be denser or lighter. This composition may crystallise or unmix when it is really melted.", "check_against_measurements": "None of these values has been checked against measurements.", "atoms_in_the_cell": {"Al": 3, "O": 54, "Si": 18, "Ta": 3, "Y": 4}, "shows_crystalline_order": false, "formation_energy_ev_per_atom": -3.04, "r2scan_gap_ev": 3.775, "hse06_gap_ev": 4.914, "relaxation": {"converged": true, "steps": 11, "energy_change_ev": -0.182, "largest_force_left_ev_per_angstrom": 0.039}, "structure_from_the_learned_potential": {"cubic_cell_side_angstrom": 10.683, "positions_angstrom": {"Al": [[6.856, 10.257, 9.117], [6.256, 2.564, 9.441], [4.872, 7.257, 5.767]], "O": [[4.551, 5.348, 0.133], [0.42, 3.197, 9.082], [4.259, 8.228, 6.995], [5.208, 9.855, 8.808], [10.614, 2.7, 4.382], [6.59, 7.225, 5.933], [5.123, 2.113, 8.243], [4.553, 4.303, 2.49], [9.988, 4.327, 7.16], [0.213, 5.217, 4.867], [0.639, 1.187, 1.312], [9.774, 8.128, 9.688], [6.158, 7.87, 2.155], [7.514, 2.762, 3.164], [3.857, 10.196, 4.215], [9.201, 2.951, 0.348], [10.003, 5.564, 9.947], [8.495, 9.203, 5.774], [3.86, 5.756, 5.693], [2.033, 9.236, 5.96], [6.066, 1.453, 5.814], [8.114, 10.559, 7.914], [3.302, 3.032, 0.491], [4.144, 3.281, 6.207], [2.089, 5.664, 9.858], [8.213, 7.571, 3.866], [10.668, 9.805, 7.453], [9.239, 0.553, 2.879], [1.516, 0.687, 4.736], [8.346, 4.517, 4.961], [9.566, 0.753, 5.769], [1.562, 4.163, 2.774], [4.529, 7.666, 4.091], [9.408, 10.093, 0.701], [0.727, 9.478, 2.398], [1.402, 8.043, 0.32], [9.627, 4.346, 2.688], [6.995, 1.073, 10.011], [5.953, 3.122, 0.426], [3.397, 9.16, 1.723], [1.086, 7.47, 7.888], [4.0, 7.52, 9.48], [7.357, 9.006, 10.196], [7.335, 5.484, 2.598], [7.555, 3.641, 8.812], [2.537, 9.498, 8.512], [2.02, 7.145, 2.698], [9.145, 6.702, 6.225], [8.63, 7.527, 1.31], [4.169, 5.163, 8.234], [0.798, 2.095, 6.795], [1.954, 4.451, 7.104], [6.244, 10.545, 2.875], [3.563, 0.759, 6.481]], "Si": [[0.232, 4.116, 3.648], [9.232, 10.196, 6.867], [4.793, 1.842, 6.7], [3.701, 5.943, 9.601], [8.764, 8.676, 0.149], [1.415, 9.022, 7.438], [4.593, 3.896, 0.944], [0.306, 1.508, 5.37], [3.562, 4.625, 6.838], [10.428, 10.68, 1.894], [9.555, 5.214, 5.804], [4.064, 8.818, 8.46], [8.044, 7.656, 5.47], [1.884, 8.47, 1.832], [2.803, 10.554, 5.363], [7.547, 7.107, 2.453], [0.736, 3.514, 7.505], [8.111, 4.254, 3.336]], "Ta": [[4.876, 9.173, 2.914], [9.269, 3.909, 9.487], [0.624, 7.0, 9.667]], "Y": [[3.29, 5.666, 3.454], [1.258, 3.072, 0.745], [7.524, 0.847, 4.448], [7.768, 1.48, 1.283]]}}, "structure_relaxed_by_dft": {"cubic_cell_side_angstrom": 10.683, "positions_angstrom": {"Al": [[6.869, 10.252, 9.099], [6.269, 2.571, 9.454], [4.863, 7.273, 5.76]], "O": [[4.636, 5.349, 0.104], [0.396, 3.142, 9.056], [4.258, 8.214, 7.015], [5.218, 9.898, 8.772], [10.557, 2.642, 4.31], [6.591, 7.257, 5.891], [5.117, 2.142, 8.268], [4.545, 4.346, 2.484], [9.982, 4.336, 7.156], [0.22, 5.15, 4.845], [0.597, 1.178, 1.34], [9.753, 8.063, 9.708], [6.173, 7.932, 2.195], [7.49, 2.777, 3.146], [3.867, 10.225, 4.216], [9.18, 2.916, 0.362], [10.071, 5.507, 10.028], [8.534, 9.17, 5.782], [3.838, 5.77, 5.692], [2.049, 9.237, 5.965], [6.04, 1.441, 5.839], [8.132, 10.544, 7.899], [3.333, 3.069, 0.468], [4.121, 3.3, 6.227], [2.137, 5.697, 9.888], [8.25, 7.552, 3.85], [0.009, 9.796, 7.473], [9.198, 0.501, 2.89], [1.514, 0.67, 4.729], [8.341, 4.52, 4.942], [9.571, 0.753, 5.789], [1.546, 4.114, 2.751], [4.489, 7.704, 4.089], [9.392, 10.052, 0.707], [0.727, 9.464, 2.397], [1.412, 8.118, 0.267], [9.603, 4.362, 2.669], [7.026, 1.075, 9.988], [5.963, 3.087, 0.46], [3.399, 9.171, 1.722], [1.1, 7.487, 7.919], [4.019, 7.562, 9.518], [7.332, 9.009, 10.205], [7.293, 5.493, 2.605], [7.578, 3.668, 8.861], [2.567, 9.527, 8.514], [2.017, 7.106, 2.599], [9.152, 6.678, 6.213], [8.599, 7.496, 1.291], [4.202, 5.214, 8.232], [0.841, 2.159, 6.714], [1.963, 4.486, 7.176], [6.237, 10.605, 2.862], [3.545, 0.775, 6.496]], "Si": [[0.203, 4.069, 3.605], [9.25, 10.17, 6.862], [4.767, 1.86, 6.728], [3.747, 5.975, 9.613], [8.734, 8.651, 0.142], [1.453, 9.034, 7.452], [4.625, 3.922, 0.941], [0.3, 1.501, 5.343], [3.568, 4.662, 6.862], [10.391, 10.652, 1.903], [9.562, 5.192, 5.786], [4.087, 8.834, 8.474], [8.061, 7.641, 5.45], [1.88, 8.47, 1.809], [2.809, 10.562, 5.369], [7.539, 7.112, 2.456], [0.733, 3.534, 7.499], [8.088, 4.267, 3.313]], "Ta": [[4.864, 9.195, 2.915], [9.278, 3.876, 9.541], [0.643, 6.996, 9.688]], "Y": [[3.239, 5.636, 3.469], [1.314, 3.019, 0.723], [7.511, 0.902, 4.47], [7.622, 1.369, 1.327]]}}, "run_times": ["a learned potential's quench at 7 K/ps in LAMMPS, 4 melts to a run, 4 runs (399 to 402 atoms): 3,354 to 4,315 s each on 4 vCPUs (AMD EPYC).", "a learned potential's quench of 6 small cells in LAMMPS (80 atoms): 338 s on 4 vCPUs (AMD EPYC).", "r²SCAN relaxation, 6 runs (77 to 83 atoms): 47 to 110 s each on 16 vCPUs (Intel Xeon).", "r²SCAN single point, 6 runs (77 to 83 atoms): 8 to 23 s each on 16 vCPUs (Intel Xeon).", "HSE06 single point, 6 runs (77 to 83 atoms): 16 to 28 s each on 16 vCPUs (Intel Xeon)."]}